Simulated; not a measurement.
{"series": "The size of Ge on a site of P in crystals with a gap, at the charge -1", "what_changes": "the host", "about": "These values are gathered from the members' own records, and the series may have further members that aren't given here. A pair of members is compared in the methods that have both. The methods disagree on it if two put it in opposite orders, each by more than any stated margin, and it's otherwise too close to tell if one is within that margin. Signs are counted likewise. A percentage is null where the mean size is within the margin. Agreement between methods doesn't show that they're right.", "quantities": [{"quantity": "the relaxation volume with the Fermi level tied to the valence band's edge, in Å³", "methods_and_checks": ["Plane-wave PAW DFT, from supercells' stresses, with each method on its own lattice. Against measurements, and as a share of their mean size, HSE06 missed the volumes of 12 dopants in Si, Ge, GaAs and diamond by 20% on average, the pressure shifts of 16 levels in Si, Ge, GaAs and InP by 19%, and the traceless dipoles of 6 defects in Si and diamond by 26%, with every clear sign right. Most of those levels' shifts are largely the band's own. No other host was checked, and so no oxide or nitride."], "members": [{"member": "zinc-blende GaP", "HSE06": 6.0, "DD-r²SCAN": 5.6, "r²SCAN": 5.5}, {"member": "zinc-blende InP", "HSE06": 7.1, "DD-r²SCAN": 6.5, "r²SCAN": 6.5}], "agreement": {"margin": 0.7, "all methods": {"on_each_member's_sign": {"agree": 2, "disagree": 0}, "on_each_pair's_order": {"agree": 1, "disagree": 0}}, "DD-r²SCAN against HSE06": {"on_each_member's_sign": {"agree": 2, "disagree": 0}, "on_each_pair's_order": {"agree": 1, "disagree": 0}, "mean_difference": -0.5, "mean_absolute_difference_as_percent_of_the_mean_size": 7.6, "mean_absolute_difference_in_changes_between_members_as_percent_of_their_mean_size": 18.2}, "r²SCAN against HSE06": {"on_each_member's_sign": {"agree": 2, "disagree": 0}, "on_each_pair's_order": {"agree": 1, "disagree": 0}, "mean_difference": -0.55, "mean_absolute_difference_as_percent_of_the_mean_size": 8.4, "mean_absolute_difference_in_changes_between_members_as_percent_of_their_mean_size": 9.1}}}]}